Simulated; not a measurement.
{"formula": "NbV3Ru4", "space_group": "P4/mmm", "property": "orbital make-up of the electronic states", "method": {"name": "r²SCAN, with Löwdin's projections of the states", "program": "our DFT code", "known_error": "In our tests on 61 crystals, our DFT code and VASP agreed within 0.05 eV on a centre and 1 point on a share nine times in ten, but another choice of orbitals often changes a share by 10 to 60% of itself, and typically moves a centre by 0.1 eV, or by 0.3 for an early metal's d and 0.7 for a metal's p."}, "notes": ["Our DFT code projects the states on free atoms' orbitals, made orthogonal by Löwdin's method, and our own script averages over energy, so counts and shares are approximate.", "A shell's centre is the mean energy of the middle 80% of its filled states, over all its element's atoms, and its marks are the means around their 10% and 90% points. Its count includes its share of the bonds, so a formally empty shell has one too.", "Energies are from the Fermi level, and states are counted down to −12 eV, or −17 for Nb 4d and V 3d. A shell may have gaps between its marks, so its centre is a mean and needn't be a level. Weight in a distant band can pull a mark far out, and the centre too.", "Densities of states are of both spins, and are converged to about 5%, except beside narrow peaks and in dips. Those at the Fermi level are averaged over about 0.1 eV, so beside a steep edge they take in its tail.", "The rest of the states lies in shells that aren't named, such as most elements' outer s, or in no orbital, as between the atoms. Most metals' empty p shells aren't projected on, so their neighbours' counts and shares take in part of that weight.", "The remaining notes are on the crystal's structure and ground state.", "r²SCAN can give a metal moments that are too large, or that the real one lacks, and can choose the wrong order."], "caution": "The crystal's structure or ground state is in some doubt; see the notes after the results.", "values": {"filled_shells": {"Nb 4d": {"electrons_per_atom": 4.1, "centre_eV": -2.26, "lower_mark_eV": -4.6, "upper_mark_eV": -0.5}, "V 3d": {"electrons_per_atom": 3.8, "centre_eV": -2.97, "lower_mark_eV": -5.1, "upper_mark_eV": -0.6}, "Ru 4d": {"electrons_per_atom": 7.3, "centre_eV": -3.41, "lower_mark_eV": -5.2, "upper_mark_eV": -1.4}}, "states_at_the_fermi_level_per_eV_per_atom": 0.83, "mean_states_per_eV_per_atom_in_ranges_from_the_fermi_level": {"−1.5 to 0 eV": 0.64, "−0.3 to 0 eV": 0.68, "0 to 0.3 eV": 1.07, "0 to 1.5 eV": 1.63}, "shares_at_the_fermi_level_percent": {"V 3d": 55, "Ru 4d": 29, "Nb 4d": 9, "the rest": 7}, "states_at_the_fermi_level_per_eV_per_atom_of_its_element": {"Nb 4d": 0.58, "V 3d": 1.22, "Ru 4d": 0.47}}, "structure": {"cell": {"a": 2.946, "c": 12.925}, "sites": [["Nb", "1a", 0, 0, 0], ["V", "1b", 0, 0, 0.5], ["V", "2g", 0, 0, 0.2595], ["Ru", "2h", 0.5, 0.5, 0.1554], ["Ru", "2h", 0.5, 0.5, 0.3829]], "relaxed_in": "r²SCAN", "starting_structure": "a guess, made by putting other elements into another crystal's structure, and relaxing or resizing it with learned potentials"}, "ground_state": {"method": "r²SCAN", "program": "our DFT code", "energy_above_hull_meV_per_atom": 21, "magnetic_order": "antiferromagnetic", "kind_of_order_is_decided_in_this_method": false}, "notes_on_the_results": {"notes": ["Within 1.5 eV of the Fermi level the density of states, per eV and atom and averaged over about 0.1 eV, is highest (2.00) at +0.85 eV. Within 1.5 eV of the Fermi level it is lowest (0.45) at −0.90 eV.", "The remaining notes are on the crystal's structure and ground state.", "The magnetic order is undecided, since the lowest states are too close to rank with confidence."]}, "run_times": {"this_property": ["Our DFT code, r²SCAN single point with density of states (16 atoms, 432 k-points, 1,452-point k-mesh for the density of states, spin-polarised): 64 s on 16 vCPUs (AMD EPYC)."]}}